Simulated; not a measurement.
{"formula": "RaCrN3", "space_group": "P2_1/m", "property": "plasma frequency and Fermi velocity", "method": {"name": "r²SCAN", "program": "The DFT code and BoltzTraP2 26.3.1", "known_error": "In our tests on 28 metals, its plasma frequencies missed the measured ones by 13% in the median and were mostly too high, most of all in the magnets Fe and FeSn, at 1.7 and 2.6 times the measured."}, "notes": ["BoltzTraP2 interpolated the bands from 980 irreducible k-points. The sums over the Fermi surface are at 300 K, without spin–orbit coupling. The plasma frequency is Drude's, unscreened. All electrons are taken to have one mean free path λ, which isn't calculated. Correlations that make electrons heavier are left out.", "These are the figures of the magnetic order that is given, and can change much with that order.", "The remaining notes are on the crystal's structure and ground state.", "Nearly all the compounds of Ra from which the hull is built are copies of like elements' compounds, so a missing competing phase is likelier than usual.", "r²SCAN can give a metal moments that are too large, or that the real one lacks, and can choose the wrong order."], "caution": "Some of these results are doubtful; see the notes after them.", "values": {"plasma_frequency_eV": 1.19, "rms_fermi_velocity_1e5_m_per_s": 2.77, "resistivity_times_mean_free_path_1e-16_ohm_m2": 100, "lowest_plasma_frequency_eV": 0.74, "highest_plasma_frequency_eV": 1.56, "resistivity_times_mean_free_path_along_best_axis_1e-16_ohm_m2": 62.5, "resistivity_times_mean_free_path_along_worst_axis_1e-16_ohm_m2": 219, "spin_polarisation_of_current_percent": 100}, "structure": {"cell": {"a": 4.196, "b": 5.856, "c": 6.597, "beta": 103.24}, "sites": [["Ra", "2e", 0.3882, 0.25, 0.7246], ["Cr", "2e", 0.0797, 0.25, 0.1615], ["N", "2a", 0, 0, 0], ["N", "2e", 0.4902, 0.25, 0.305], ["N", "2e", 0.8056, 0.25, 0.3561]], "relaxed_in": "r²SCAN", "starting_structure": "a guess, made by putting other elements into another crystal's structure, with its cell estimated from like compounds, by learned potentials and a fit to DFT's volumes"}, "ground_state": {"method": "r²SCAN", "program": "dft", "energy_above_hull_meV_per_atom": 26, "magnetic_order": "ferromagnetic"}, "notes_on_the_results": {"notes": ["The plasma frequency is 1.56 eV at 5° from the normal to the bc plane, 1.13 along b and 0.74 at 5° from c, with a root mean square of 1.19.", "The resistivity times λ is 62.5 × 10⁻¹⁶ Ω m² at 6° from the normal to the bc plane, 108 along b and 219 at 6° from c, with a harmonic mean of 100.", "The mean plasma frequency is 1.19 eV for the majority spin and 0.01 eV for the minority spin, which add in squares. In these sums the two spins have 0.11 and 0.00 states per eV and atom. With one relaxation time, the current's spin polarisation is 100%, in favour of the majority spin.", "In this method it has few carriers, whose number rests on a slight overlap of the bands, so these figures are only rough.", "The remaining notes are on the crystal's structure and ground state.", "The ground state's bands, in r²SCAN, touch or overlap only slightly, and that functional can close a real gap."]}, "run_times": {"this_property": ["r²SCAN single point with band energies, 5 runs (10 atoms, 576 k-points, spin-polarised): from 59 s (bands at 135 k-points) to 2.3 min (bands at 980 k-points) on 16 vCPUs (Intel Xeon), summing to 8.3 min.", "BoltzTraP2, band interpolation and Boltzmann transport, 3 runs (10 atoms, 6 bands): from 3 s (135 irreducible k-points) to 5 s (980 irreducible k-points) on 4 vCPUs (Intel Xeon), summing to 11 s.", "Together these used 2.2 vCPU-hours."]}}